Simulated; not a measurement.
{"series": "Pairs of a vacancy of Zn with a defect on a site of Zn in zinc-blende ZnS, at the charge -2", "what_changes": "the partner", "about": "These values are gathered from the members' own records, and the series may have further members that aren't given here. A pair of members is compared in the methods that have both. The methods disagree on it if two put it in opposite orders, each by more than any stated margin, and it's otherwise too close to tell if one is within that margin. Signs are counted likewise. A percentage is null where the mean size is within the margin. Agreement between methods doesn't show that they're right.", "quantities": [{"quantity": "the relaxation volume with the Fermi level tied to the valence band's edge, in Å³", "methods_and_checks": ["Plane-wave PAW DFT, from supercells' stresses, with each method on its own lattice. Against measurements, and as a share of their mean size, HSE06 missed the volumes of 12 dopants in Si, Ge, GaAs and diamond by 20% on average, the pressure shifts of 16 levels in Si, Ge, GaAs and InP by 19%, and the traceless dipoles of 6 defects in Si and diamond by 26%, with every clear sign right. Most of those levels' shifts are largely the band's own. No other host was checked, and so no oxide or nitride."], "members": [{"member": "Ag on a site of Zn", "HSE06": 0.3, "DD-r²SCAN": -0.7, "r²SCAN": -2.1, "HSEsol": -2.9}, {"member": "a vacancy of Zn", "HSE06": -7.8, "DD-r²SCAN": -9.6, "r²SCAN": -10.7}], "agreement": {"margin": 0.7, "all methods": {"on_each_member's_sign": {"agree": 1, "disagree": 0, "too_close_to_tell": 1}, "on_each_pair's_order": {"agree": 1, "disagree": 0}}, "DD-r²SCAN against HSE06": {"on_each_member's_sign": {"agree": 1, "disagree": 0, "too_close_to_tell": 1}, "on_each_pair's_order": {"agree": 1, "disagree": 0}, "mean_difference": -1.4, "mean_absolute_difference_as_percent_of_the_mean_size": 34.6, "mean_absolute_difference_in_changes_between_members_as_percent_of_their_mean_size": 9.9}, "r²SCAN against HSE06": {"on_each_member's_sign": {"agree": 1, "disagree": 0, "too_close_to_tell": 1}, "on_each_pair's_order": {"agree": 1, "disagree": 0}, "mean_difference": -2.65, "mean_absolute_difference_as_percent_of_the_mean_size": 65.4, "mean_absolute_difference_in_changes_between_members_as_percent_of_their_mean_size": 6.2}}}]}